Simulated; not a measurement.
{"series": "Ordered monolayers: R = biphenyl-4-yl; bare anatase TiO₂(101); 5.17 molecules per nm²", "what_changes": "the head", "about": "These values are gathered from the members' own records, and the series may have further members that aren't given here. A pair of members is compared in the methods that have both. The methods disagree on it if two put it in opposite orders, each by more than any stated margin, and it's otherwise too close to tell if one is within that margin. Signs are counted likewise. A percentage is null where the mean size is within the margin. Agreement between methods doesn't show that they're right.", "quantities": [{"quantity": "the energy of the equation, per molecule, in eV", "methods_and_checks": ["Plane-wave PAW DFT in VASP 6.6.1, at 0 K with no vibrations. rev-vdW-DF2 relaxed the structures, and r²SCAN+rVV10, optB88-vdW and BEEF-vdW are single points on those. These calculations missed our marks against measured monolayers, as their changes of work function are off by 69 to 87%, mostly too negative, and their energies are unchecked. A second, harder search of 55 random layers found a packing over 0.1 eV lower for 3 of them, by up to 0.3 eV (16%). It moved their changes of work function, which depend strongly on the packing, by about 0.14 eV (12%) on average, and by up to 1.6 eV."], "members": [{"member": "R–COOH → RCOO* + H*", "note": "Protons moved as it relaxed. In each cell the molecules have given 1 to the face, where by the equation they give 2. The values are of the relaxed structure.", "rev-vdW-DF2": -1.45, "r²SCAN+rVV10": -1.65, "optB88-vdW": -1.84, "BEEF-vdW": -0.64}, {"member": "R–PO(OH)₂ → RPO₃H* + H*", "note": "Not every molecule has a bond to the face, going by distances. Protons moved as it relaxed. In each cell the molecules have given 1 to the face, where by the equation they give 2. The values are of the relaxed structure.", "rev-vdW-DF2": -1.92, "r²SCAN+rVV10": -2.16, "optB88-vdW": -2.35, "BEEF-vdW": -0.98}, {"member": "R–SH → RS* + H*", "note": "Protons moved as it relaxed. In each cell the molecules have given 1 to the face, where by the equation they give 2. The values are of the relaxed structure.", "rev-vdW-DF2": -0.85, "r²SCAN+rVV10": -1.03, "optB88-vdW": -1.2, "BEEF-vdW": -0.09}], "agreement": {"margin": 0.1, "all methods": {"on_each_member's_sign": {"agree": 2, "disagree": 0, "too_close_to_tell": 1}, "on_each_pair's_order": {"agree": 3, "disagree": 0}}, "r²SCAN+rVV10 against rev-vdW-DF2": {"on_each_member's_sign": {"agree": 3, "disagree": 0}, "on_each_pair's_order": {"agree": 3, "disagree": 0}, "mean_difference": -0.207, "mean_absolute_difference_as_percent_of_the_mean_size": 14.7, "mean_absolute_difference_in_changes_between_members_as_percent_of_their_mean_size": 5.6}, "optB88-vdW against rev-vdW-DF2": {"on_each_member's_sign": {"agree": 3, "disagree": 0}, "on_each_pair's_order": {"agree": 3, "disagree": 0}, "mean_difference": -0.39, "mean_absolute_difference_as_percent_of_the_mean_size": 27.7, "mean_absolute_difference_in_changes_between_members_as_percent_of_their_mean_size": 7.5}, "BEEF-vdW against rev-vdW-DF2": {"on_each_member's_sign": {"agree": 2, "disagree": 0, "too_close_to_tell": 1}, "on_each_pair's_order": {"agree": 3, "disagree": 0}, "mean_difference": 0.837, "mean_absolute_difference_as_percent_of_the_mean_size": 59.5, "mean_absolute_difference_in_changes_between_members_as_percent_of_their_mean_size": 16.8}}}, {"quantity": "the change of work function, in eV", "methods_and_checks": ["Plane-wave PAW DFT in VASP 6.6.1, at 0 K with no vibrations. rev-vdW-DF2 relaxed the structures, and r²SCAN+rVV10, optB88-vdW and BEEF-vdW are single points on those. These calculations missed our marks against measured monolayers, as their changes of work function are off by 69 to 87%, mostly too negative, and their energies are unchecked. A second, harder search of 55 random layers found a packing over 0.1 eV lower for 3 of them, by up to 0.3 eV (16%). It moved their changes of work function, which depend strongly on the packing, by about 0.14 eV (12%) on average, and by up to 1.6 eV."], "members": [{"member": "R–COOH → RCOO* + H*", "note": "Protons moved as it relaxed. In each cell the molecules have given 1 to the face, where by the equation they give 2. The values are of the relaxed structure.", "rev-vdW-DF2": -2.2, "r²SCAN+rVV10": -2.23, "optB88-vdW": -2.21, "BEEF-vdW": -2.16}, {"member": "R–PO(OH)₂ → RPO₃H* + H*", "note": "Not every molecule has a bond to the face, going by distances. Protons moved as it relaxed. In each cell the molecules have given 1 to the face, where by the equation they give 2. The values are of the relaxed structure.", "rev-vdW-DF2": -1.77, "r²SCAN+rVV10": -1.75, "optB88-vdW": -1.77, "BEEF-vdW": -1.72}, {"member": "R–SH → RS* + H*", "note": "Protons moved as it relaxed. In each cell the molecules have given 1 to the face, where by the equation they give 2. The values are of the relaxed structure.", "rev-vdW-DF2": -1.31, "r²SCAN+rVV10": -1.24, "optB88-vdW": -1.31, "BEEF-vdW": -1.25}], "agreement": {"margin": 0.3, "all methods": {"on_each_member's_sign": {"agree": 3, "disagree": 0}, "on_each_pair's_order": {"agree": 3, "disagree": 0}}, "r²SCAN+rVV10 against rev-vdW-DF2": {"on_each_member's_sign": {"agree": 3, "disagree": 0}, "on_each_pair's_order": {"agree": 3, "disagree": 0}, "mean_difference": 0.02, "mean_absolute_difference_as_percent_of_the_mean_size": 2.3, "mean_absolute_difference_in_changes_between_members_as_percent_of_their_mean_size": 11.2}, "optB88-vdW against rev-vdW-DF2": {"on_each_member's_sign": {"agree": 3, "disagree": 0}, "on_each_pair's_order": {"agree": 3, "disagree": 0}, "mean_difference": -0.00333, "mean_absolute_difference_as_percent_of_the_mean_size": 0.2, "mean_absolute_difference_in_changes_between_members_as_percent_of_their_mean_size": 1.1}, "BEEF-vdW against rev-vdW-DF2": {"on_each_member's_sign": {"agree": 3, "disagree": 0}, "on_each_pair's_order": {"agree": 3, "disagree": 0}, "mean_difference": 0.05, "mean_absolute_difference_as_percent_of_the_mean_size": 2.8, "mean_absolute_difference_in_changes_between_members_as_percent_of_their_mean_size": 2.2}}}]}